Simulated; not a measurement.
{"series": "O at the Σ3 (112)[1-10] symmetric tilt boundary of fcc metals", "what_changes": "the host", "about": "These values are gathered from the members' own records, and the series may have further members that aren't given here. A pair of members is compared in the methods that have both. The methods disagree on it if two put it in opposite orders, each by more than any stated margin, and it's otherwise too close to tell if one is within that margin. Signs are counted likewise. A percentage is null where the mean size is within the margin. Agreement between methods doesn't show that they're right.", "quantities": [{"quantity": "segregation energy, in eV: the guest's lowest form at the boundary less its lowest in the bulk, so negative where it's bound", "methods_and_checks": ["r²SCAN relaxations, from a learned potential's search, with the other methods as single points on those structures, scaled to their own lattices. They're at 0 K, with one guest in a small periodic cell. In our tests on 14 cases in metals, twice the area moved the lowest segregation energy by 0.04 eV on average (6% of the mean size, and at most 0.20 eV), and the change in the work of separation by 0.05 eV on average (5% of the mean size, and at most 0.39 eV). Harder searches on other potentials found a form over 0.05 eV lower, in the bulk or at the boundary, in none of 40 random cases, and on the faces in 1 of 40. This sort missed its lab check, of segregation energies in metals. Differences between guests' enthalpies in one metal were off by 0.43 eV, or 139% of their measured size. The median of three of our higher-energy boundaries stood for a polycrystal. Ours is the lowest site's energy at 0 K, while a measurement is made hot, and averages over many sites."], "members": [{"member": "Al", "r²SCAN": -0.24, "PBEsol": -0.12, "RPBE": -0.14}, {"member": "Cu", "r²SCAN": -0.76, "PBEsol": -0.77, "RPBE": -0.66}, {"member": "Rh", "r²SCAN": -1.0, "PBEsol": -1.14, "RPBE": -0.9}, {"member": "Ir", "r²SCAN": -0.66, "PBEsol": -0.87, "RPBE": -0.58}], "agreement": {"margin": 0.05, "all methods": {"on_each_member's_sign": {"agree": 4, "disagree": 0}, "on_each_pair's_order": {"agree": 5, "disagree": 1}}, "PBEsol against r²SCAN": {"on_each_member's_sign": {"agree": 4, "disagree": 0}, "on_each_pair's_order": {"agree": 5, "disagree": 1}, "mean_difference": -0.06, "mean_absolute_difference_as_percent_of_the_mean_size": 18.0, "mean_absolute_difference_in_changes_between_members_as_percent_of_their_mean_size": 47.1}, "RPBE against r²SCAN": {"on_each_member's_sign": {"agree": 4, "disagree": 0}, "on_each_pair's_order": {"agree": 6, "disagree": 0}, "mean_difference": 0.095, "mean_absolute_difference_as_percent_of_the_mean_size": 14.3, "mean_absolute_difference_in_changes_between_members_as_percent_of_their_mean_size": 2.5}}}, {"quantity": "change in the ideal work of separation, in eV for each guest, when the boundary is parted into two free faces, with the guest in its lowest form on or just under either face", "methods_and_checks": ["r²SCAN relaxations, from a learned potential's search, with the other methods as single points on those structures, scaled to their own lattices. They're at 0 K, with one guest in a small periodic cell. In our tests on 14 cases in metals, twice the area moved the lowest segregation energy by 0.04 eV on average (6% of the mean size, and at most 0.20 eV), and the change in the work of separation by 0.05 eV on average (5% of the mean size, and at most 0.39 eV). Harder searches on other potentials found a form over 0.05 eV lower, in the bulk or at the boundary, in none of 40 random cases, and on the faces in 1 of 40. This sort passed its lab check, of the sign of a guest's effect on cohesion in metals. Most of those measurements are loose, and the size of the change is unchecked."], "members": [{"member": "Al", "r²SCAN": -0.6, "PBEsol": -0.6, "RPBE": -0.68}, {"member": "Cu", "r²SCAN": -1.27, "PBEsol": -1.41, "RPBE": -1.31}, {"member": "Rh", "r²SCAN": -2.35, "PBEsol": -2.58, "RPBE": -2.57}, {"member": "Ir", "r²SCAN": -3.78, "PBEsol": -3.88, "RPBE": -3.86}], "agreement": {"margin": 0.05, "all methods": {"on_each_member's_sign": {"agree": 4, "disagree": 0}, "on_each_pair's_order": {"agree": 6, "disagree": 0}}, "PBEsol against r²SCAN": {"on_each_member's_sign": {"agree": 4, "disagree": 0}, "on_each_pair's_order": {"agree": 6, "disagree": 0}, "mean_difference": -0.117, "mean_absolute_difference_as_percent_of_the_mean_size": 5.9, "mean_absolute_difference_in_changes_between_members_as_percent_of_their_mean_size": 6.9}, "RPBE against r²SCAN": {"on_each_member's_sign": {"agree": 4, "disagree": 0}, "on_each_pair's_order": {"agree": 6, "disagree": 0}, "mean_difference": -0.105, "mean_absolute_difference_as_percent_of_the_mean_size": 5.2, "mean_absolute_difference_in_changes_between_members_as_percent_of_their_mean_size": 5.1}}}]}